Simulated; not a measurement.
{"series": "Domain walls in CuBr, on its own relaxed lattice", "what_changes": "the wall", "about": "These values are gathered from the members' own records, and the series may have further members that aren't given here. A pair of members is compared in the methods that have both. The methods disagree on it if two put it in opposite orders, each by more than any stated margin, and it's otherwise too close to tell if one is within that margin. Signs are counted likewise. A percentage is null where the mean size is within the margin. Agreement between methods doesn't show that they're right.", "quantities": [{"quantity": "the wall's energy, in mJ/m²", "methods_and_checks": ["Plane-wave PAW DFT at 0 K in the DFT code. r²SCAN+rVV10, r²SCAN and PBEsol each have their own structures, and the LDA and HSE06 are single points on the first's, scaled to their own lattices. No directly measured wall energy was found to check these against."], "members": [{"member": "180° wall on (10-10), the zigzag inversion boundary IDB*", "note": "The values are those of the plain join, though the search found a lower structure in at least one functional.", "r²SCAN+rVV10": 10.8, "r²SCAN": 15.8, "PBEsol": 10.3, "LDA": 17.4, "HSE06": 66.9}, {"member": "180° wall on (11-20), the armchair inversion boundary", "note": "The values are those of the plain join, though the search found a lower structure in at least one functional.", "r²SCAN+rVV10": 10.7, "r²SCAN": 15.3, "PBEsol": 9.0, "LDA": 16.9, "HSE06": 73.6}, {"member": "180° wall on (21-30), an IDB* with a kink every 2½ cells, whose step moves those kinks", "note": "The values are those of the plain join, though the search found a lower structure in at least one functional.", "r²SCAN+rVV10": 10.7, "r²SCAN": 15.6, "PBEsol": 9.4, "LDA": 17.3, "HSE06": 73.4}, {"member": "180° wall on (31-40), an IDB* with a kink every 3½ cells, whose step moves those kinks", "note": "The values are those of the plain join, though the search found a lower structure in at least one functional.", "r²SCAN+rVV10": 10.9, "r²SCAN": 15.8, "PBEsol": 9.8, "LDA": 17.6, "HSE06": 72.2}], "agreement": {"margin": 2.0, "all methods": {"on_each_member's_sign": {"agree": 4, "disagree": 0}, "on_each_pair's_order": {"agree": 0, "disagree": 0, "too_close_to_tell": 6}}, "r²SCAN against r²SCAN+rVV10": {"on_each_member's_sign": {"agree": 4, "disagree": 0}, "on_each_pair's_order": {"agree": 0, "disagree": 0, "too_close_to_tell": 6}, "mean_difference": 4.85, "mean_absolute_difference_as_percent_of_the_mean_size": 45.0, "mean_absolute_difference_in_changes_between_members_as_percent_of_their_mean_size": null}, "PBEsol against r²SCAN+rVV10": {"on_each_member's_sign": {"agree": 4, "disagree": 0}, "on_each_pair's_order": {"agree": 0, "disagree": 0, "too_close_to_tell": 6}, "mean_difference": -1.15, "mean_absolute_difference_as_percent_of_the_mean_size": 10.7, "mean_absolute_difference_in_changes_between_members_as_percent_of_their_mean_size": null}, "LDA against r²SCAN+rVV10": {"on_each_member's_sign": {"agree": 4, "disagree": 0}, "on_each_pair's_order": {"agree": 0, "disagree": 0, "too_close_to_tell": 6}, "mean_difference": 6.53, "mean_absolute_difference_as_percent_of_the_mean_size": 60.6, "mean_absolute_difference_in_changes_between_members_as_percent_of_their_mean_size": null}, "HSE06 against r²SCAN+rVV10": {"on_each_member's_sign": {"agree": 4, "disagree": 0}, "on_each_pair's_order": {"agree": 0, "disagree": 0, "too_close_to_tell": 6}, "mean_difference": 60.8, "mean_absolute_difference_as_percent_of_the_mean_size": 563.8, "mean_absolute_difference_in_changes_between_members_as_percent_of_their_mean_size": null}}}, {"quantity": "the barrier to one step of the whole wall, in mJ/m²", "methods_and_checks": ["Plane-wave PAW DFT at 0 K in the DFT code. r²SCAN+rVV10, r²SCAN and PBEsol each have their own structures, and the LDA and HSE06 are single points on the first's, scaled to their own lattices. These barriers are for a periodic cell, and none has been checked against a measurement. In AlN eight defects' effects on one changed by 100% of their mean size, on average, in a cell of twice the area."], "members": [{"member": "180° wall on (10-10), the zigzag inversion boundary IDB*", "note": "The values are those of the plain join, though the search found a lower structure in at least one functional. In r²SCAN+rVV10: The band passes a form that lies at least 52 meV below both its ends (35% of its height), which the values leave out. With so deep a dip, the band is given no barrier. In PBEsol: The band passes a form that lies at least 76 meV below both its ends (41% of its height), which the values leave out. With so deep a dip, the band is given no barrier. A barrier is its band's top over that join, and the images can step over a well. ", "r²SCAN": 61.9}, {"member": "180° wall on (11-20), the armchair inversion boundary", "note": "The values are those of the plain join, though the search found a lower structure in at least one functional. A barrier is its band's top over that join, and the images can step over a well. ", "r²SCAN+rVV10": 48.0, "r²SCAN": 50.4, "PBEsol": 56.4, "LDA": 70.4, "HSE06": 56.1}, {"member": "180° wall on (21-30), an IDB* with a kink every 2½ cells, whose step moves those kinks", "note": "The values are those of the plain join, though the search found a lower structure in at least one functional. In r²SCAN+rVV10: The band passes a form that lies at least 27 meV below both its ends (16% of its height), which the values leave out. In PBEsol: The band passes a form that lies at least 37 meV below both its ends (19% of its height), which the values leave out. A barrier is its band's top over that join, and the images can step over a well. ", "r²SCAN+rVV10": 33.1, "r²SCAN": 32.0, "PBEsol": 37.7, "LDA": 46.4, "HSE06": 28.3}, {"member": "180° wall on (31-40), an IDB* with a kink every 3½ cells, whose step moves those kinks", "note": "The values are those of the plain join, though the search found a lower structure in at least one functional. In r²SCAN+rVV10: The band passes a form that lies at least 26 meV below both its ends (16% of its height), which the values leave out. In PBEsol: The band passes a form that lies at least 36 meV below both its ends (19% of its height), which the values leave out. A barrier is its band's top over that join, and the images can step over a well. ", "r²SCAN+rVV10": 23.6, "r²SCAN": 23.1, "PBEsol": 27.0, "LDA": 33.7, "HSE06": 21.6}], "agreement": {"margin": 2.0, "all methods": {"on_each_member's_sign": {"agree": 3, "disagree": 0}, "on_each_pair's_order": {"agree": 3, "disagree": 0}}, "r²SCAN+rVV10 against r²SCAN": {"on_each_member's_sign": {"agree": 3, "disagree": 0}, "on_each_pair's_order": {"agree": 3, "disagree": 0}, "mean_difference": -0.267, "mean_absolute_difference_as_percent_of_the_mean_size": 3.8, "mean_absolute_difference_in_changes_between_members_as_percent_of_their_mean_size": 12.8}, "PBEsol against r²SCAN": {"on_each_member's_sign": {"agree": 3, "disagree": 0}, "on_each_pair's_order": {"agree": 3, "disagree": 0}, "mean_difference": 5.2, "mean_absolute_difference_as_percent_of_the_mean_size": 14.8, "mean_absolute_difference_in_changes_between_members_as_percent_of_their_mean_size": 7.7}, "LDA against r²SCAN": {"on_each_member's_sign": {"agree": 3, "disagree": 0}, "on_each_pair's_order": {"agree": 3, "disagree": 0}, "mean_difference": 15.0, "mean_absolute_difference_as_percent_of_the_mean_size": 42.7, "mean_absolute_difference_in_changes_between_members_as_percent_of_their_mean_size": 34.4}, "HSE06 against r²SCAN": {"on_each_member's_sign": {"agree": 3, "disagree": 0}, "on_each_pair's_order": {"agree": 3, "disagree": 0}, "mean_difference": 0.167, "mean_absolute_difference_as_percent_of_the_mean_size": 10.3, "mean_absolute_difference_in_changes_between_members_as_percent_of_their_mean_size": 34.4}}}]}